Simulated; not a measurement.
{"formula": "Nb2Ni2In", "space_group": "P4_2/mnm", "property": "orbital make-up of the electronic states", "method": {"name": "r²SCAN, with Löwdin's projections of the states", "program": "our DFT code", "known_error": "In our tests on 61 crystals, our DFT code and VASP agreed within 0.05 eV on a centre and 1 point on a share nine times in ten, but another choice of orbitals often changes a share by 10 to 60% of itself, and typically moves a centre by 0.1 eV, or by 0.3 for an early metal's d and 0.7 for a metal's p."}, "notes": ["Our DFT code projects the states on free atoms' orbitals, made orthogonal by Löwdin's method, and our own script averages over energy, so counts and shares are approximate.", "A shell's centre is the mean energy of the middle 80% of its filled states, over all its element's atoms, and its marks are the means around their 10% and 90% points. Its count includes its share of the bonds, so a formally empty shell has one too.", "Energies are from the Fermi level, and states are counted down to −12 eV, or −17 for Nb 4d, In 5s and In 5p. A shell may have gaps between its marks, so its centre is a mean and needn't be a level. Weight in a distant band can pull a mark far out, and the centre too.", "Densities of states are of both spins, and are converged to about 5%, except beside narrow peaks and in dips. Those at the Fermi level are averaged over about 0.1 eV, so beside a steep edge they take in its tail.", "The rest of the states lies in shells that aren't named, such as most elements' outer s, or in no orbital, as between the atoms. Most metals' empty p shells aren't projected on, so their neighbours' counts and shares take in part of that weight.", "These states are calculated without spin–orbit coupling, which would split In 5p."], "values": {"filled_shells": {"Nb 4d": {"electrons_per_atom": 4.4, "centre_eV": -2.56, "lower_mark_eV": -5.0, "upper_mark_eV": -0.6}, "Ni 3d": {"electrons_per_atom": 8.7, "centre_eV": -2.52, "lower_mark_eV": -3.8, "upper_mark_eV": -1.3}, "In 5s": {"electrons_per_atom": 1.0, "centre_eV": -6.84, "lower_mark_eV": -8.6, "upper_mark_eV": -3.0}, "In 5p": {"electrons_per_atom": 2.4, "centre_eV": -3.4, "lower_mark_eV": -6.4, "upper_mark_eV": -0.8}}, "states_at_the_fermi_level_per_eV_per_atom": 0.58, "mean_states_per_eV_per_atom_in_ranges_from_the_fermi_level": {"−1.5 to 0 eV": 0.8, "−0.3 to 0 eV": 0.42, "0 to 0.3 eV": 0.73, "0 to 1.5 eV": 0.79}, "shares_at_the_fermi_level_percent": {"Nb 4d": 58, "Ni 3d": 34, "In 5p": 3, "the rest": 5}, "states_at_the_fermi_level_per_eV_per_atom_of_its_element": {"Nb 4d": 0.84, "Ni 3d": 0.5, "In 5s": 0.012, "In 5p": 0.076}}, "structure": {"cell": {"a": 6.896, "c": 6.426}, "sites": [["Nb", "4f", 0.1445, 0.1445, 0], ["Nb", "4g", 0.3058, 0.6942, 0], ["Ni", "8j", 0.3738, 0.3738, 0.1976], ["In", "4d", 0, 0.5, 0.25]], "relaxed_in": "r²SCAN", "starting_structure": "a guess, made by putting other elements into another crystal's structure, and relaxing or resizing it with learned potentials"}, "ground_state": {"method": "r²SCAN", "program": "our DFT code", "energy_above_hull_meV_per_atom": 0, "magnetic_order": "none"}, "notes_on_the_results": {"notes": ["Within 1.5 eV of the Fermi level the density of states, per eV and atom and averaged over about 0.1 eV, is highest (1.24) at the lower end of that range. Within 1.5 eV of the Fermi level it is lowest (0.40) at −0.15 eV."]}, "run_times": {"this_property": ["Our DFT code, r²SCAN single point with density of states (20 atoms, 150 k-points, 10×10×10 k-mesh for the density of states): 2.2 min on 16 vCPUs (Intel Xeon)."]}}